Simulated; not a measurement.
{"material": "P6₃/mmc MoTe₂(0001) on P-3m1 Ge₂As₂Te₅(0001)", "family": "junctions of semiconductors and insulators", "design": {"substrate": "Ge2As2Te5", "film": "MoTe2", "fit": 1}, "method": "One abrupt interface between two stoichiometric slabs in vacuum, at 0 K, with the film strained to the substrate. Indices are on the axes of each space group's standard setting. Each crystal was relaxed beforehand in r²SCAN+rVV10 in VASP. The learned potential PET-MAD ranked its faces and endings, and with D3 chose the arrangement, and but for magnetic metals and some other magnets set the film's thinning and inner displacements and each slab's far face, which DFT holds as they are. r²SCAN+rVV10 in our DFT code (PAW, 480 eV, dipole correction) relaxed up to 6 Å on each side of the interface, and the same atoms of each slab alone, for up to three pairs of endings. The values are those of the pair with the highest work of separation less the cost of its two cuts, which is the potential's less what the bare slabs gain in DFT. Band edges are those of the unstrained bulk crystals in HSE06, plus any spin–orbit shift from r²SCAN in VASP, lined up by the atoms' potentials in each slab's middle, and followed to the interface along any field there.", "check_against_measurements": {"summary": "The valence offsets were compared with published measurements on 103 pairs, whatever face was measured, and the conduction offsets on 40, many of them derived from measured gaps. They were 0.91 and 0.93 eV off (root mean square). Half of the valence offsets were within 0.38 eV, but 19 missed by over 1 eV, and the worst by 3.9 eV. Sorted afterwards, those with a face that is said to be made neutral by a partly filled plane, or with a warning of a field, did no better than predicting no change, and those with a gap of over 6 eV were about 1.2 eV off. The work and the dipole are unchecked. About a fifth of the library was added after this comparison: most of its magnets, ordered alloys and semimetals, every crystal of over 24 atoms, and those with Pr, Nd or a noble gas.", "properties": {"valence offset": {"bar": "missed, with a mean error in a change of 0.92 eV, against a bar of 0.35 and 1.76 for predicting no change", "least_change_taken_as_resolved": "0.95 eV"}, "conduction offset": {"bar": "missed, with a mean error in a change of 0.70 eV, against a bar of 0.35 and 1.42 for predicting no change", "least_change_taken_as_resolved": "0.95 eV"}}}, "warnings": ["Spin–orbit coupling may close or invert Ge₂As₂Te₅'s gap, which these edges don't allow for, so they may be out by a few tenths of an eV.", "Nothing tests how far the two crystals would react in time, or whether this interface could be grown. Other faces, endings or oxygen contents can give very different values."], "substrate": {"formula": "Ge2As2Te5", "space_group": "P-3m1", "lattice_lengths_A": [4.111, 4.111, 16.885], "face": "(0001)", "cells_in_the_ending": 1, "outer_planes_before_relaxing": "Te, As at 1.5 Å", "on_the_relaxed_bare_face": "each element's outermost atom lies at a depth of 0.0 Å for Te, 1.5 Å for As and 5.1 Å for Ge", "hse06_gap_eV": 0.45, "r2scan_rvv10_gap_without_spin_orbit_coupling_eV": 0.33, "spin_orbit_coupling_included": true, "bare_ionisation_energy_eV": 4.73, "bare_electron_affinity_eV": 4.28}, "film": {"formula": "MoTe2", "space_group": "P6_3/mmc", "lattice_lengths_A": [3.546, 3.546, 14.239], "face": "(0001)", "cells_in_the_ending": 1, "outer_planes_before_relaxing": "Te, Mo at 1.8 Å", "on_the_relaxed_bare_face": "each element's outermost atom lies at a depth of 0.0 Å for Te and 1.8 Å for Mo", "note": "The lattice lengths are the unstrained crystal's, and the bare levels the strained film's.", "hse06_gap_eV": 1.21, "r2scan_rvv10_gap_without_spin_orbit_coupling_eV": 0.9, "spin_orbit_coupling_included": true, "bare_ionisation_energy_eV": 5.15, "bare_electron_affinity_eV": 3.94}, "fit": "4 cells of MoTe₂(0001) on 3 of Ge₂As₂Te₅(0001), with [2-1-10] along [1-100], in 43.9 Å² and 102 atoms; the film is strained by +0.4% and +0.4% in the plane and −0.2% along its normal", "values": {"valence_offset_eV": -0.44, "conduction_offset_eV": 0.32, "work_of_separation_J_per_m2": 0.28, "shortest_distance_across_A": 3.8, "interface_dipole_eV": -0.02, "alignment": "straddling (type I), with the lower conduction edge in Ge₂As₂Te₅ and the higher valence edge in Ge₂As₂Te₅"}, "standard_errors": {}, "definitions": {"valence_offset_eV": "The film's valence edge less the substrate's.", "conduction_offset_eV": "The film's conduction edge less the substrate's.", "work_of_separation_J_per_m2": "The energy to part the interface into two relaxed slabs, with the film still strained.", "shortest_distance_across_A": "The shortest distance between an atom of the substrate and one of the film.", "interface_dipole_eV": "How far joining raises the film's levels against the substrate's, from where a common vacuum level puts them."}, "search": ["the learned potential PET-MAD, with D3's dispersion, relaxed 32 placings, and has a work of separation of 0.31 J/m² for this one", "Ge₂As₂Te₅ ends, before relaxing and in one cell of its face, in Te, As at 1.5 Å", "MoTe₂ ends, before relaxing and in one cell of its face, in Te, Mo at 1.8 Å"], "other_endings": [], "bonding": "shortest distance across 3.80 Å (Te–Te, the film's atom first); contacts within 1.17 times their covalent radii and 0.7 Å of both atoms' shortest: none", "structure": {"cell_A": [[0.0, 7.12, 0.0], [-6.167, -3.56, 0.0], [0.0, 0.0, 72.0]], "symbols": "Te As Te Ge Te Ge Te As Te Te As Te Ge Te Ge Te As Te Te As Te Ge Te Ge Te As Te Te As Te Ge Te Ge Te As Te Te As Te Ge Te Ge Te As Te Te As Te Ge Te Ge Te As Te Te Mo Te Te Mo Te Te Mo Te Te Mo Te Te Mo Te Te Mo Te Te Mo Te Te Mo Te Te Mo Te Te Mo Te Te Mo Te Te Mo Te Te Mo Te Te Mo Te Te Mo Te Te Mo Te", "substrate_atoms": 54, "positions_from_the_learned_potential_A": [[-2.05, 1.19, 6.52], [-4.11, 0.0, 8.08], [-4.11, 2.37, 9.91], [-2.06, 1.19, 11.61], [-4.11, -0.0, 13.38], [-4.11, 2.37, 15.15], [-2.06, 1.19, 16.86], [-4.11, -0.0, 18.72], [-4.11, 2.37, 20.26], [-2.06, 1.19, 23.39], [-4.11, -0.0, 24.93], [-4.11, 2.37, 26.79], [-2.06, 1.19, 28.49], [-4.11, -0.0, 30.27], [-4.11, 2.37, 32.04], [-2.06, 1.17, 33.75], [-4.11, 0.0, 35.57], [-4.09, 2.4, 37.13], [-4.11, 4.75, 6.52], [-6.17, -3.56, 8.08], [-6.16, -1.19, 9.91], [-4.11, -2.37, 11.61], [0.0, 0.0, 13.38], [-0.0, 2.37, 15.15], [-4.11, -2.37, 16.86], [0.0, 0.0, 18.72], [-0.0, 2.37, 20.26], [-4.11, -2.37, 23.39], [0.0, 0.0, 24.93], [-0.0, 2.37, 26.79], [-4.11, -2.37, 28.49], [0.0, 0.0, 30.27], [-0.0, 2.37, 32.04], [-4.13, -2.36, 33.75], [-0.01, 0.0, 35.57], [-0.04, 2.4, 37.13], [-6.17, 1.19, 6.52], [-2.05, 3.56, 8.08], [-2.05, 5.94, 9.91], [-6.17, 1.19, 11.61], [-2.06, 3.56, 13.38], [-2.06, 5.93, 15.15], [-6.17, 1.19, 16.86], [-2.06, 3.56, 18.72], [-2.06, 5.93, 20.26], [-6.17, 1.19, 23.39], [-2.06, 3.56, 24.93], [-2.06, 5.93, 26.79], [-6.17, 1.19, 28.49], [-2.06, 3.56, 30.27], [-2.06, 5.93, 32.04], [-6.16, 1.2, 33.75], [-2.06, 3.56, 35.57], [-2.06, 5.9, 37.13], [-1.14, 5.43, 65.48], [-2.17, 0.1, 63.69], [-1.14, 5.44, 61.91], [-2.17, 0.09, 58.45], [-1.14, 5.43, 56.66], [-2.17, 0.09, 54.87], [-1.14, 5.43, 51.35], [-2.17, 0.09, 49.56], [-1.14, 5.43, 47.77], [-2.16, 0.09, 44.29], [-1.14, 5.43, 42.5], [-2.16, 0.1, 40.71], [-1.14, 1.87, 65.48], [-2.17, 3.66, 63.69], [-1.14, 1.88, 61.91], [-2.17, 3.65, 58.45], [-1.14, 1.87, 56.66], [-2.17, 3.65, 54.87], [-1.14, 1.87, 51.35], [-2.17, 3.65, 49.56], [-1.14, 1.87, 47.77], [-2.16, 3.64, 44.29], [-1.13, 1.87, 42.5], [-2.16, 3.64, 40.7], [-4.22, 3.65, 65.48], [-5.25, -1.68, 63.69], [-4.22, 3.66, 61.91], [-5.25, -1.69, 58.45], [-4.23, 3.65, 56.66], [-5.25, -1.69, 54.87], [-4.22, 3.65, 51.35], [-5.25, -1.69, 49.56], [-4.22, 3.65, 47.77], [-5.23, -1.7, 44.29], [-4.21, 3.63, 42.5], [-5.22, -1.71, 40.72], [-4.22, 0.09, 65.48], [-5.25, 1.88, 63.69], [-4.22, 0.1, 61.91], [-5.25, 1.87, 58.45], [-4.23, 0.09, 56.66], [-5.25, 1.87, 54.87], [-4.22, 0.09, 51.35], [-5.25, 1.87, 49.56], [-4.22, 0.09, 47.77], [-5.25, 1.86, 44.29], [-4.22, 0.08, 42.5], [-5.26, 1.85, 40.72]], "relaxed_positions_A": [[-2.05, 1.19, 6.52], [-4.11, 0.0, 8.08], [-4.11, 2.37, 9.91], [-2.06, 1.19, 11.61], [-4.11, 0.0, 13.38], [-4.11, 2.37, 15.15], [-2.06, 1.19, 16.86], [-4.11, 0.0, 18.72], [-4.11, 2.37, 20.26], [-2.06, 1.19, 23.39], [-4.11, 0.0, 24.93], [-4.11, 2.37, 26.79], [-2.06, 1.19, 28.49], [-4.11, 0.0, 30.27], [-4.11, 2.37, 32.04], [-2.06, 1.17, 33.74], [-4.11, 0.0, 35.58], [-4.08, 2.4, 37.13], [-4.11, 4.75, 6.52], [-6.17, -3.56, 8.08], [-6.16, -1.19, 9.91], [-4.11, -2.37, 11.61], [0.0, 0.0, 13.38], [0.0, 2.37, 15.15], [-4.11, -2.37, 16.86], [0.0, 0.0, 18.72], [0.0, 2.37, 20.26], [-4.11, -2.37, 23.39], [0.0, 0.0, 24.93], [0.0, 2.37, 26.79], [-4.11, -2.37, 28.49], [0.0, 0.0, 30.27], [0.0, 2.37, 32.04], [-4.13, -2.36, 33.74], [-0.0, -0.0, 35.58], [-0.04, 2.39, 37.12], [-6.17, 1.19, 6.52], [-2.05, 3.56, 8.08], [-2.05, 5.94, 9.91], [-6.17, 1.19, 11.61], [-2.06, 3.56, 13.38], [-2.06, 5.93, 15.15], [-6.17, 1.19, 16.86], [-2.06, 3.56, 18.72], [-2.06, 5.93, 20.26], [-6.17, 1.19, 23.39], [-2.06, 3.56, 24.93], [-2.06, 5.93, 26.79], [-6.17, 1.19, 28.49], [-2.06, 3.56, 30.27], [-2.06, 5.93, 32.04], [-6.15, 1.2, 33.74], [-2.06, 3.56, 35.6], [-2.05, 5.9, 37.12], [-1.13, 5.43, 65.51], [-2.16, 0.09, 63.73], [-1.13, 5.43, 61.94], [-2.16, 0.08, 58.49], [-1.13, 5.42, 56.7], [-2.16, 0.08, 54.91], [-1.13, 5.42, 51.38], [-2.16, 0.08, 49.59], [-1.13, 5.42, 47.8], [-2.16, 0.09, 44.31], [-1.14, 5.43, 42.52], [-2.16, 0.1, 40.74], [-1.13, 1.87, 65.51], [-2.16, 3.65, 63.73], [-1.13, 1.87, 61.94], [-2.16, 3.64, 58.49], [-1.13, 1.86, 56.7], [-2.16, 3.64, 54.91], [-1.13, 1.86, 51.38], [-2.16, 3.64, 49.59], [-1.13, 1.86, 47.8], [-2.16, 3.64, 44.32], [-1.12, 1.87, 42.52], [-2.16, 3.64, 40.73], [-4.21, 3.65, 65.51], [-5.24, -1.69, 63.73], [-4.21, 3.65, 61.94], [-5.24, -1.7, 58.49], [-4.22, 3.64, 56.7], [-5.24, -1.7, 54.91], [-4.21, 3.64, 51.38], [-5.24, -1.7, 49.59], [-4.21, 3.64, 47.8], [-5.23, -1.7, 44.31], [-4.21, 3.63, 42.53], [-5.22, -1.71, 40.75], [-4.21, 0.08, 65.51], [-5.24, 1.87, 63.73], [-4.21, 0.09, 61.94], [-5.24, 1.86, 58.49], [-4.22, 0.08, 56.7], [-5.24, 1.86, 54.91], [-4.21, 0.08, 51.38], [-5.24, 1.86, 49.59], [-4.21, 0.08, 47.8], [-5.25, 1.86, 44.31], [-4.21, 0.08, 42.53], [-5.26, 1.85, 40.74]], "largest_force_eV_per_A": 0.019}, "run_times": ["structure search with the learned potential PET-MAD and D3 (102 atoms): 128 s on 16 vCPUs (AMD EPYC).", "r²SCAN+rVV10 potentials and edges of a bulk crystal in our DFT code, 2 runs (6 to 9 atoms): 4 to 10 s each on 16 vCPUs (AMD EPYC, Intel Xeon).", "HSE06 band edges of a bulk crystal in our DFT code, 2 runs (6 to 9 atoms): 16 to 31 s each on 16 vCPUs (Intel Xeon).", "r²SCAN+rVV10 relaxation of a slab in our DFT code, 3 runs (48 to 102 atoms): 44 to 336 s each on 16 vCPUs (AMD EPYC).", "r²SCAN+rVV10 single point of a slab in our DFT code, 3 runs (48 to 102 atoms): 30 to 203 s each on 16 vCPUs (AMD EPYC)."]}